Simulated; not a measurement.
{"material": "PdZn", "structure_type": "space group P4/mmm", "space_group": "P4/mmm (123)", "method": "Plane-wave PAW DFT, on a perfect, fully ordered crystal. r²SCAN, PBEsol and RPBE each relaxed it at 0 K within its space group, and searched its primitive cell for a lower electronic or magnetic state. Each keeps its own lattice. The main method is r²SCAN, whose lattice and moments any further method takes, with no such search. Spin–orbit coupling is left out unless it's named. The values are thermal means at 295 K over the interpolated bands' Fermi surface, of both spins. ρλ is the resistivity times the mean free path if every state has the same path, and at equal specularity and reflection a lower one usually means that walls and grain boundaries cost less. Its mean is that of the mean conductivity. The ballistic conductance is per area of the named plane. Sheets are counted in the double-zone scheme where the space group sticks bands together. These values have no lab check of their own.", "conventional_cell_by_method": {"r²SCAN": {"a_A": 2.8838, "c_A": 3.3491}, "PBEsol": {"a_A": 2.8604, "c_A": 3.3501}, "RPBE": {"a_A": 2.9376, "c_A": 3.4502}}, "primitive_cell_in_r²SCAN": {"vectors_A": [[2.8838, 0.0, 0.0], [0.0, 2.8838, 0.0], [0.0, 0.0, 3.3491]], "fractional_sites": [["Pd", 0.0, 0.0, 0.0], ["Zn", 0.5, 0.5, 0.5]]}, "by_method": {"r²SCAN": {"rho_lambda_1e-16_ohm_m2": {"along a": 14.6, "along c": 7.27, "mean": 10.9}, "ballistic_conductance_1e15_S_m2": {"(001)": 0.923, "(100)": 0.626, "(110)": 0.535, "(101)": 0.7, "(111)": 0.662, "mean over all planes": 0.686}, "area_of_both_spins_per_A2": 28.0, "mean_speed_1e5_m_s": 12.3, "states_per_eV_and_atom": 0.203}, "PBEsol": {"rho_lambda_1e-16_ohm_m2": {"along a": 14.6, "along c": 7.13, "mean": 10.8}, "ballistic_conductance_1e15_S_m2": {"(001)": 0.938, "(100)": 0.63, "(110)": 0.539, "(101)": 0.705, "(111)": 0.665, "mean over all planes": 0.692}, "area_of_both_spins_per_A2": 28.2, "mean_speed_1e5_m_s": 11.8, "states_per_eV_and_atom": 0.209}, "RPBE": {"rho_lambda_1e-16_ohm_m2": {"along a": 15.3, "along c": 7.63, "mean": 11.5}, "ballistic_conductance_1e15_S_m2": {"(001)": 0.881, "(100)": 0.6, "(110)": 0.51, "(101)": 0.664, "(111)": 0.63, "mean over all planes": 0.654}, "area_of_both_spins_per_A2": 26.7, "mean_speed_1e5_m_s": 11.4, "states_per_eV_and_atom": 0.223}, "r²SCAN with spin–orbit coupling": {"rho_lambda_1e-16_ohm_m2": {"along a": 14.7, "along c": 7.29, "mean": 11.0}, "ballistic_conductance_1e15_S_m2": {"(001)": 0.919, "(100)": 0.623, "(110)": 0.534, "(101)": 0.698, "(111)": 0.661, "mean over all planes": 0.684}, "area_of_both_spins_per_A2": 27.9, "mean_speed_1e5_m_s": 12.2, "states_per_eV_and_atom": 0.204}, "LAK": {"rho_lambda_1e-16_ohm_m2": {"along a": 14.4, "along c": 7.34, "mean": 10.9}, "ballistic_conductance_1e15_S_m2": {"(001)": 0.916, "(100)": 0.631, "(110)": 0.54, "(101)": 0.701, "(111)": 0.666, "mean over all planes": 0.688}, "area_of_both_spins_per_A2": 28.0, "mean_speed_1e5_m_s": 12.4, "states_per_eV_and_atom": 0.204}, "TASK": {"rho_lambda_1e-16_ohm_m2": {"along a": 14.3, "along c": 7.32, "mean": 10.9}, "ballistic_conductance_1e15_S_m2": {"(001)": 0.92, "(100)": 0.634, "(110)": 0.543, "(101)": 0.705, "(111)": 0.668, "mean over all planes": 0.691}, "area_of_both_spins_per_A2": 28.2, "mean_speed_1e5_m_s": 13.2, "states_per_eV_and_atom": 0.193}, "HSE06": {"rho_lambda_1e-16_ohm_m2": {"along a": 15.0, "along c": 7.25, "mean": 11.1}, "ballistic_conductance_1e15_S_m2": {"(001)": 0.919, "(100)": 0.613, "(110)": 0.521, "(101)": 0.693, "(111)": 0.655, "mean over all planes": 0.677}, "area_of_both_spins_per_A2": 27.6, "mean_speed_1e5_m_s": 14.2, "states_per_eV_and_atom": 0.175}}, "mean_rho_lambda": {"range_across_methods_as_percent_of_their_mean": 5.7, "over_copper's_in_the_same_functional": {"r²SCAN": 1.66, "PBEsol": 1.66, "RPBE": 1.66, "r²SCAN with spin–orbit coupling": 1.67, "LAK": 1.65, "TASK": 1.65, "HSE06": 1.68}}, "sheets_in_r²SCAN_at_0_K_with_at_least_1_percent_of_the_area": [{"copies": 1, "form": "open", "percent_of_the_area": 52.0, "mean_speed_1e5_m_s": 11.9}, {"copies": 1, "form": "closed, around holes", "percent_of_the_area": 46.0, "mean_speed_1e5_m_s": 13.1}, {"copies": 1, "form": "closed, around electrons", "percent_of_the_area": 2.1, "mean_speed_1e5_m_s": 6.42}], "percent_of_the_projected_states_within_0.1_eV_of_the_Fermi_level_in_r²SCAN": {"Pd s": 20, "Pd p": 15, "Pd d": 31, "Zn s": 14, "Zn p": 18, "Zn d": 2}, "run_times": ["r²SCAN relaxation of the crystal, with a search for lower electronic states, in the DFT code (2 atoms): 34 s on 32 vCPUs (Intel Xeon).", "PBEsol relaxation of the crystal, with a search for lower electronic states, in the DFT code (2 atoms): 20 s on 32 vCPUs (AMD EPYC).", "RPBE relaxation of the crystal, with a search for lower electronic states, in the DFT code (2 atoms): 29 s on 32 vCPUs (AMD EPYC 9755).", "r²SCAN Fermi surface, in the DFT code (2 atoms): 22 s on 16 vCPUs (Intel Xeon).", "PBEsol Fermi surface, in the DFT code (2 atoms): 9 s on 16 vCPUs (Intel Xeon).", "RPBE Fermi surface, in the DFT code (2 atoms): 8 s on 16 vCPUs (Intel Xeon).", "r²SCAN with spin–orbit coupling Fermi surface, in the DFT code (2 atoms): 49 s on 16 vCPUs (Intel Xeon).", "LAK Fermi surface, in the DFT code (2 atoms): 14 s on 16 vCPUs (Intel Xeon).", "TASK Fermi surface, in the DFT code (2 atoms): 11 s on 16 vCPUs (AMD EPYC).", "HSE06 Fermi surface, in the DFT code (2 atoms): 36 s on 16 vCPUs (Intel Xeon Platinum 8488C)."]}